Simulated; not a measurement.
{"series": "Adsorption of NHx on hydroxylated α-Al₂O₃(0001), with 5.1 terminal OH and 5.1 bridging OH per nm²", "what_changes": "the number of H", "about": "These values are gathered from the members' own records, and the series may have further members that aren't given here. A pair of members is compared in the methods that have both. The methods disagree on it if two put it in opposite orders, each by more than any stated margin, and it's otherwise too close to tell if one is within that margin. Signs are counted likewise. A percentage is null where the mean size is within the margin. Agreement between methods doesn't show that they're right.", "quantities": [{"quantity": "adsorption energy, in eV", "methods_and_checks": ["Plane-wave PAW DFT, with one adsorbate in a periodic slab's cell. A learned potential proposed the poses, r²SCAN+rVV10 relaxed the best, and the other functionals took its lowest structure, which they relaxed again on metals and left as it was elsewhere, so another form may be lower in them. Each value is for the lowest structure found in which the adsorbate stays whole, counted from the clean slab and the free adsorbate, and is negative for binding. A member that reacted in every start, or in effect in its lowest structure, is missing. Reactions weren't searched for and no barrier was calculated, so a member with no remark on a lower product may be only metastable too. Members can also differ in their cell, as each one's coverage shows, and unlike surfaces in their slab's thickness and in how fully they're ended."], "members": [{"member": "N", "note": "0.7 per nm²; hydrogen-bonded; the search also met a lower product of a reaction, at -1.67 eV in r²SCAN+rVV10; its class is unchecked against measurements", "r²SCAN+rVV10": -0.13, "rev-vdW-DF2": -0.14, "RPBE-D3": -0.11, "HSE06-D3": -0.07, "ωB97M-V": -0.08}, {"member": "NH2", "note": "0.7 per nm²; N bonded to the surface's Al at 2.03 Å, hydrogen-bonded, with 1 O–H bond of the slab opened; the search also met a lower product of a reaction, at -1.56 eV in r²SCAN+rVV10; its class is unchecked against measurements", "r²SCAN+rVV10": -1.06, "rev-vdW-DF2": -1.02, "RPBE-D3": -0.9, "HSE06-D3": -0.93, "ωB97M-V": -0.93}, {"member": "NH3", "note": "0.7 per nm²; N bonded to the surface's Al at 2.07 Å, hydrogen-bonded, with 1 O–H bond of the slab opened; the search also met a lower product of a reaction, at -1.87 eV in r²SCAN+rVV10; its class is unchecked against measurements", "r²SCAN+rVV10": -1.18, "rev-vdW-DF2": -1.08, "RPBE-D3": -1.03, "HSE06-D3": -1.09, "ωB97M-V": -1.11}], "agreement": {"margin": 0.05, "all methods": {"on_each_member's_sign": {"agree": 3, "disagree": 0}, "on_each_pair's_order": {"agree": 3, "disagree": 0}}, "rev-vdW-DF2 against r²SCAN+rVV10": {"on_each_member's_sign": {"agree": 3, "disagree": 0}, "on_each_pair's_order": {"agree": 3, "disagree": 0}, "mean_difference": 0.0433, "mean_absolute_difference_as_percent_of_the_mean_size": 6.3, "mean_absolute_difference_in_changes_between_members_as_percent_of_their_mean_size": 10.5}, "RPBE-D3 against r²SCAN+rVV10": {"on_each_member's_sign": {"agree": 3, "disagree": 0}, "on_each_pair's_order": {"agree": 3, "disagree": 0}, "mean_difference": 0.11, "mean_absolute_difference_as_percent_of_the_mean_size": 13.9, "mean_absolute_difference_in_changes_between_members_as_percent_of_their_mean_size": 13.3}, "HSE06-D3 against r²SCAN+rVV10": {"on_each_member's_sign": {"agree": 3, "disagree": 0}, "on_each_pair's_order": {"agree": 3, "disagree": 0}, "mean_difference": 0.0933, "mean_absolute_difference_as_percent_of_the_mean_size": 11.8, "mean_absolute_difference_in_changes_between_members_as_percent_of_their_mean_size": 6.7}, "ωB97M-V against r²SCAN+rVV10": {"on_each_member's_sign": {"agree": 3, "disagree": 0}, "on_each_pair's_order": {"agree": 3, "disagree": 0}, "mean_difference": 0.0833, "mean_absolute_difference_as_percent_of_the_mean_size": 10.5, "mean_absolute_difference_in_changes_between_members_as_percent_of_their_mean_size": 7.6}}}]}